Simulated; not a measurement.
{"series": "Au clusters on hydroxylated monoclinic HfO₂(-111), with 2.3 terminal OH and 2.3 bridging OH per nm²", "what_changes": "the number of atoms", "about": "These values are gathered from the members' own records, and the series may have further members that aren't given here. A pair of members is compared in the methods that have both. The methods disagree on it if two put it in opposite orders, each by more than any stated margin, and it's otherwise too close to tell if one is within that margin. Signs are counted likewise. A percentage is null where the mean size is within the margin. Agreement between methods doesn't show that they're right.", "quantities": [{"quantity": "heaped less flat, for the whole cluster (positive if flat is lower), in eV", "methods_and_checks": ["Slab DFT in our DFT code, on the lowest flat and heaped clusters that a search with learned potentials and DFT found. Each semilocal method relaxed those, and any hybrid's or VASP's values are single points. A positive binding is a gain. One that breaks or much stretches a bond of the slab counts as reacted, and is used only where no other was found, or where most clusters react. A cluster is heaped if an atom sits on top of others, or stands over 1.2 Å above one and clearly further from the slab, so an upright one counts. Any other is called flat, and can be tilted, puckered or even three-dimensional. Either may be a saddle. This method missed our own marks against measurements. In r²SCAN+rVV10, dimers' binding on metals had a median error of 47% (0.09 eV; always guessing the measured median gives 34%), too strong in 6 of 14, with the right sign in 10 of 11 changes over 0.1 eV. Lone atoms' binding, nearly all on metals, had a median error of 26% (0.53 eV; always guessing the measured median gives 15%), too strong in 21 of 26, with the right sign in 48 of 62 changes over 0.1 eV. Whether the flat cluster of six is the lower gave the observed wetting in 50 of 59 pairs, and wrongly said 'wets' in 9 and 'does not wet' in 0, while guessing that metals alone are wetted gets 50. No nitride, silica or passivated face was among these. The search can miss a form's lowest cluster, and the slab, its mesh or a sheet's cell can be too small. A search of twice the effort from another seed, on 25 random pairs whose surface mostly stays intact, ended over 0.1 eV lower for 8 of 129 structures and as much higher for 1 (by at most 1.2 eV, or 11% of that one's binding against free atoms). It found 6 forms that the first hadn't, and missed 3. With a denser mesh (and a metal one layer thicker) or a wider sheet, the binding per atom of 12 clusters of four against free atoms moved by at most 0.09 eV (2%). Heaped less flat moved by at most 0.11 eV (10% of its mean size), but for one case whose new search missed the lowest heap, by 2.0 eV."], "members": [{"member": "2 atoms", "r²SCAN+rVV10": 0.68, "PBEsol": 0.54, "rev-vdW-DF2": 0.49, "HSE06+D3(BJ)": 0.59}, {"member": "3 atoms", "r²SCAN+rVV10": 0.71, "PBEsol": 0.41, "rev-vdW-DF2": 0.57}, {"member": "4 atoms", "r²SCAN+rVV10": 0.56, "PBEsol": 0.48, "rev-vdW-DF2": 0.36, "HSE06+D3(BJ)": 0.49}, {"member": "5 atoms", "r²SCAN+rVV10": 0.09, "PBEsol": 0.06, "rev-vdW-DF2": 0.06}, {"member": "6 atoms", "note": "Its flat form's atoms differ in height by 1.0 Å, so that form isn't a level layer. A reacted structure lies 0.6 eV lower in r²SCAN+rVV10. Its own record lists doubts.", "r²SCAN+rVV10": 0.13, "PBEsol": -0.02, "rev-vdW-DF2": 0.02, "HSE06+D3(BJ)": 0.08}], "agreement": {"margin": 0.05, "all methods": {"on_each_member's_sign": {"agree": 4, "disagree": 0, "too_close_to_tell": 1}, "on_each_pair's_order": {"agree": 7, "disagree": 2, "too_close_to_tell": 1}}, "PBEsol against r²SCAN+rVV10": {"on_each_member's_sign": {"agree": 4, "disagree": 0, "too_close_to_tell": 1}, "on_each_pair's_order": {"agree": 7, "disagree": 1, "too_close_to_tell": 2}, "mean_difference": -0.14, "mean_absolute_difference_as_percent_of_the_mean_size": 32.3, "mean_absolute_difference_in_changes_between_members_as_percent_of_their_mean_size": 34.1}, "rev-vdW-DF2 against r²SCAN+rVV10": {"on_each_member's_sign": {"agree": 4, "disagree": 0, "too_close_to_tell": 1}, "on_each_pair's_order": {"agree": 8, "disagree": 0, "too_close_to_tell": 2}, "mean_difference": -0.134, "mean_absolute_difference_as_percent_of_the_mean_size": 30.9, "mean_absolute_difference_in_changes_between_members_as_percent_of_their_mean_size": 23.5}, "HSE06+D3(BJ) against r²SCAN+rVV10": {"on_each_member's_sign": {"agree": 3, "disagree": 0}, "on_each_pair's_order": {"agree": 3, "disagree": 0}, "mean_difference": -0.07, "mean_absolute_difference_as_percent_of_the_mean_size": 15.3, "mean_absolute_difference_in_changes_between_members_as_percent_of_their_mean_size": 7.3}}}, {"quantity": "binding of the last atom, against a lone adatom, in eV", "methods_and_checks": ["Slab DFT in our DFT code, on the lowest flat and heaped clusters that a search with learned potentials and DFT found. Each semilocal method relaxed those, and any hybrid's or VASP's values are single points. A positive binding is a gain. One that breaks or much stretches a bond of the slab counts as reacted, and is used only where no other was found, or where most clusters react. A cluster is heaped if an atom sits on top of others, or stands over 1.2 Å above one and clearly further from the slab, so an upright one counts. Any other is called flat, and can be tilted, puckered or even three-dimensional. Either may be a saddle. This method missed our own marks against measurements. In r²SCAN+rVV10, dimers' binding on metals had a median error of 47% (0.09 eV; always guessing the measured median gives 34%), too strong in 6 of 14, with the right sign in 10 of 11 changes over 0.1 eV. Lone atoms' binding, nearly all on metals, had a median error of 26% (0.53 eV; always guessing the measured median gives 15%), too strong in 21 of 26, with the right sign in 48 of 62 changes over 0.1 eV. Whether the flat cluster of six is the lower gave the observed wetting in 50 of 59 pairs, and wrongly said 'wets' in 9 and 'does not wet' in 0, while guessing that metals alone are wetted gets 50. No nitride, silica or passivated face was among these. The search can miss a form's lowest cluster, and the slab, its mesh or a sheet's cell can be too small. A search of twice the effort from another seed, on 25 random pairs whose surface mostly stays intact, ended over 0.1 eV lower for 8 of 129 structures and as much higher for 1 (by at most 1.2 eV, or 11% of that one's binding against free atoms). It found 6 forms that the first hadn't, and missed 3. With a denser mesh (and a metal one layer thicker) or a wider sheet, the binding per atom of 12 clusters of four against free atoms moved by at most 0.09 eV (2%). Heaped less flat moved by at most 0.11 eV (10% of its mean size), but for one case whose new search missed the lowest heap, by 2.0 eV."], "members": [{"member": "2 atoms", "r²SCAN+rVV10": 2.5, "PBEsol": 2.73, "rev-vdW-DF2": 2.44, "HSE06+D3(BJ)": 2.49}, {"member": "3 atoms", "r²SCAN+rVV10": 0.7, "PBEsol": 0.79, "rev-vdW-DF2": 0.65}, {"member": "4 atoms", "r²SCAN+rVV10": 2.5, "PBEsol": 2.7, "rev-vdW-DF2": 2.38}, {"member": "5 atoms", "r²SCAN+rVV10": 0.84, "PBEsol": 1.05, "rev-vdW-DF2": 0.86}, {"member": "6 atoms", "note": "Its flat form's atoms differ in height by 1.0 Å, so that form isn't a level layer. A reacted structure lies 0.6 eV lower in r²SCAN+rVV10. Its own record lists doubts.", "r²SCAN+rVV10": 2.01, "PBEsol": 2.18, "rev-vdW-DF2": 2.01}], "agreement": {"margin": 0.05, "all methods": {"on_each_member's_sign": {"agree": 5, "disagree": 0}, "on_each_pair's_order": {"agree": 9, "disagree": 0, "too_close_to_tell": 1}}, "PBEsol against r²SCAN+rVV10": {"on_each_member's_sign": {"agree": 5, "disagree": 0}, "on_each_pair's_order": {"agree": 9, "disagree": 0, "too_close_to_tell": 1}, "mean_difference": 0.18, "mean_absolute_difference_as_percent_of_the_mean_size": 10.5, "mean_absolute_difference_in_changes_between_members_as_percent_of_their_mean_size": 6.1}, "rev-vdW-DF2 against r²SCAN+rVV10": {"on_each_member's_sign": {"agree": 5, "disagree": 0}, "on_each_pair's_order": {"agree": 9, "disagree": 0, "too_close_to_tell": 1}, "mean_difference": -0.042, "mean_absolute_difference_as_percent_of_the_mean_size": 2.9, "mean_absolute_difference_in_changes_between_members_as_percent_of_their_mean_size": 6.5}}}, {"quantity": "energy per atom over the bulk metal, in eV", "methods_and_checks": ["Slab DFT in our DFT code, on the lowest flat and heaped clusters that a search with learned potentials and DFT found. Each semilocal method relaxed those, and any hybrid's or VASP's values are single points. A positive binding is a gain. One that breaks or much stretches a bond of the slab counts as reacted, and is used only where no other was found, or where most clusters react. A cluster is heaped if an atom sits on top of others, or stands over 1.2 Å above one and clearly further from the slab, so an upright one counts. Any other is called flat, and can be tilted, puckered or even three-dimensional. Either may be a saddle. This method missed our own marks against measurements. In r²SCAN+rVV10, dimers' binding on metals had a median error of 47% (0.09 eV; always guessing the measured median gives 34%), too strong in 6 of 14, with the right sign in 10 of 11 changes over 0.1 eV. Lone atoms' binding, nearly all on metals, had a median error of 26% (0.53 eV; always guessing the measured median gives 15%), too strong in 21 of 26, with the right sign in 48 of 62 changes over 0.1 eV. Whether the flat cluster of six is the lower gave the observed wetting in 50 of 59 pairs, and wrongly said 'wets' in 9 and 'does not wet' in 0, while guessing that metals alone are wetted gets 50. No nitride, silica or passivated face was among these. The search can miss a form's lowest cluster, and the slab, its mesh or a sheet's cell can be too small. A search of twice the effort from another seed, on 25 random pairs whose surface mostly stays intact, ended over 0.1 eV lower for 8 of 129 structures and as much higher for 1 (by at most 1.2 eV, or 11% of that one's binding against free atoms). It found 6 forms that the first hadn't, and missed 3. With a denser mesh (and a metal one layer thicker) or a wider sheet, the binding per atom of 12 clusters of four against free atoms moved by at most 0.09 eV (2%). Heaped less flat moved by at most 0.11 eV (10% of its mean size), but for one case whose new search missed the lowest heap, by 2.0 eV."], "members": [{"member": "2 atoms", "r²SCAN+rVV10": 1.29, "PBEsol": 1.35, "rev-vdW-DF2": 1.17}, {"member": "3 atoms", "r²SCAN+rVV10": 1.47, "PBEsol": 1.54, "rev-vdW-DF2": 1.36}, {"member": "4 atoms", "r²SCAN+rVV10": 1.11, "PBEsol": 1.15, "rev-vdW-DF2": 1.03}, {"member": "5 atoms", "r²SCAN+rVV10": 1.23, "PBEsol": 1.26, "rev-vdW-DF2": 1.13}, {"member": "6 atoms", "note": "Its flat form's atoms differ in height by 1.0 Å, so that form isn't a level layer. A reacted structure lies 0.6 eV lower in r²SCAN+rVV10. Its own record lists doubts.", "r²SCAN+rVV10": 1.11, "PBEsol": 1.13, "rev-vdW-DF2": 1.0}], "agreement": {"margin": 0.04, "all methods": {"on_each_member's_sign": {"agree": 5, "disagree": 0}, "on_each_pair's_order": {"agree": 8, "disagree": 0, "too_close_to_tell": 2}}, "PBEsol against r²SCAN+rVV10": {"on_each_member's_sign": {"agree": 5, "disagree": 0}, "on_each_pair's_order": {"agree": 9, "disagree": 0, "too_close_to_tell": 1}, "mean_difference": 0.044, "mean_absolute_difference_as_percent_of_the_mean_size": 3.5, "mean_absolute_difference_in_changes_between_members_as_percent_of_their_mean_size": 14.4}, "rev-vdW-DF2 against r²SCAN+rVV10": {"on_each_member's_sign": {"agree": 5, "disagree": 0}, "on_each_pair's_order": {"agree": 8, "disagree": 0, "too_close_to_tell": 2}, "mean_difference": -0.104, "mean_absolute_difference_as_percent_of_the_mean_size": 8.4, "mean_absolute_difference_in_changes_between_members_as_percent_of_their_mean_size": 10.0}}}]}